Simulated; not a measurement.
{"formula": "Sr3Sn2N2", "space_group": "P2_1/m", "property": "Bader charges", "method": {"name": "r²SCAN+rVV10, with Bader's analysis of the density", "program": "our DFT code", "known_error": "In our tests on over 100 crystals, our DFT code's and VASP's mean charges of an element differed by 0.01 e in the median, and by about 0.3 e at most, in perchlorates, where our DFT code's match a calculation with all the electrons."}, "notes": ["Sites are numbered by element in the order of the structure's list, and are given only where an element's atoms differ by 0.05 e or more.", "A Bader charge is not an oxidation state: in a salt it's usually smaller, and in an alloy it also counts how the atoms share the space.", "Our own script averages the atoms' charges, and gives any maximum of the density on a bond between two like atoms of a non-metal or metalloid to those atoms.", "Electrons between the atoms, as in an electride, count as an atom's unless the density has a maximum there.", "The values leave out spin–orbit coupling."], "structure": {"cell": {"a": 9.384, "b": 3.971, "c": 9.975, "beta": 111.52}, "sites": [["Sr", "2e", 0.0116, 0.25, 0.1642], ["Sr", "2e", 0.6381, 0.25, 0.8583], ["Sr", "2e", 0.8326, 0.25, 0.4472], ["Sn", "2e", 0.2732, 0.25, 0.8487], ["Sn", "2e", 0.3966, 0.25, 0.4347], ["N", "2e", 0.0669, 0.25, 0.6696], ["N", "2e", 0.1797, 0.25, 0.0124]], "relaxed_in": "r²SCAN+rVV10", "starting_structure": "a guess, made by putting other elements into another crystal's structure, and relaxing or resizing it with learned potentials"}, "values": {"mean_charges_e": {"Sr": 1.41, "Sn": -0.33, "N": -1.79}, "charges_of_unlike_sites_e": {"Sn1": 0.23, "Sn2": -0.88}, "mean_basin_volumes_Å3": {"Sr": 19.9, "Sn": 36.8, "N": 19.7}}, "ground_state": {"method": "r²SCAN+rVV10", "program": "our DFT code", "energy_above_hull_meV_per_atom": 30, "magnetic_order": "none"}, "run_times": {"this_property": ["Our DFT code, r²SCAN+rVV10 single point with Bader charges (14 atoms, 270 k-points): 15 s on 16 vCPUs (AMD EPYC)."]}}